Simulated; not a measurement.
{"formula": "Sn2B2O5", "space_group": "P1", "property": "Raman spectrum", "method": {"name": "harmonic modes at Γ, from force constants, Born charges and Raman tensors by perturbation theory in r²SCAN, with Placzek's formula for a powder's areas at 532 nm and 300 K, off resonance", "program": "The DFT code, with our own scripts for the modes, their symmetries and their areas", "known_error": "In our tests on 40 insulators, half of 110 measured Raman lines were met within 1.4%, and nine in ten within 7%; the line of largest area was the one that is measured strongest in 8 of 10 crystals (whose spectra we took from memory), and no efficiency was set against a measured one."}, "notes": ["Strongest means of largest area. Widths aren't calculated, and a narrow line may stand taller.", "Only a few kinds of bond are examined in naming a mode's motion, so it may also stretch others.", "Stability away from Γ wasn't calculated.", "The values leave out spin–orbit coupling.", "The remaining notes are on the crystal's structure and ground state.", "The gap in r²SCAN is typically 20 to 30% too narrow, by our tests."], "caution": "Some of these results are doubtful; see the notes after them.", "values": {"lines_allowed_by_symmetry": 78, "strongest_line_cm-1": 201, "strongest_line_percent_of_area": 8, "strongest_line_efficiency_1e-9_per_cm_per_sr": 110, "total_efficiency_1e-9_per_cm_per_sr": 1400, "lines": [{"frequency_cm-1": 58, "symmetry": "A", "area_percent_of_strongest": 25, "kinetic_energy_and_motion": "Sn 94%"}, {"frequency_cm-1": 66, "symmetry": "A", "area_percent_of_strongest": 20, "kinetic_energy_and_motion": "Sn 87%"}, {"frequency_cm-1": 74, "symmetry": "A", "area_percent_of_strongest": 23, "kinetic_energy_and_motion": "Sn 88%"}, {"frequency_cm-1": 81, "symmetry": "A", "area_percent_of_strongest": 44, "kinetic_energy_and_motion": "Sn 90%"}, {"frequency_cm-1": 87, "symmetry": "A", "area_percent_of_strongest": 51, "kinetic_energy_and_motion": "Sn 89%"}, {"frequency_cm-1": 93, "symmetry": "A", "area_percent_of_strongest": 32, "kinetic_energy_and_motion": "Sn 95%"}, {"frequency_cm-1": 94, "symmetry": "A", "area_percent_of_strongest": 58, "kinetic_energy_and_motion": "Sn 87%"}, {"frequency_cm-1": 105, "symmetry": "A", "area_percent_of_strongest": 46, "kinetic_energy_and_motion": "Sn 84%"}, {"frequency_cm-1": 108, "symmetry": "A", "area_percent_of_strongest": 60, "kinetic_energy_and_motion": "Sn 77%, O 20%"}, {"frequency_cm-1": 118, "symmetry": "A", "area_percent_of_strongest": 77, "kinetic_energy_and_motion": "Sn 70%, O 26%"}, {"frequency_cm-1": 125, "symmetry": "A", "area_percent_of_strongest": 12, "kinetic_energy_and_motion": "Sn 60%, O 34%"}, {"frequency_cm-1": 129, "symmetry": "A", "area_percent_of_strongest": 49, "kinetic_energy_and_motion": "Sn 81%, O 17%"}, {"frequency_cm-1": 137, "symmetry": "A", "area_percent_of_strongest": 54, "kinetic_energy_and_motion": "Sn 61%, O 35%"}, {"frequency_cm-1": 140, "symmetry": "A", "area_percent_of_strongest": 55, "kinetic_energy_and_motion": "Sn 63%, O 33%"}, {"frequency_cm-1": 141, "symmetry": "A", "area_percent_of_strongest": 54, "kinetic_energy_and_motion": "Sn 51%, O 43%"}, {"frequency_cm-1": 154, "symmetry": "A", "area_percent_of_strongest": 49, "kinetic_energy_and_motion": "O 55%, Sn 41%"}, {"frequency_cm-1": 160, "symmetry": "A", "area_percent_of_strongest": 34, "kinetic_energy_and_motion": "Sn 51%, O 40%"}, {"frequency_cm-1": 169, "symmetry": "A", "area_percent_of_strongest": 9, "kinetic_energy_and_motion": "Sn 53%, O 39%"}, {"frequency_cm-1": 181, "symmetry": "A", "area_percent_of_strongest": 21, "kinetic_energy_and_motion": "O 50%, Sn 44%"}, {"frequency_cm-1": 187, "symmetry": "A", "area_percent_of_strongest": 16, "kinetic_energy_and_motion": "O 54%, Sn 38%"}, {"frequency_cm-1": 201, "symmetry": "A", "area_percent_of_strongest": 100, "kinetic_energy_and_motion": "O 57%, Sn 38%"}, {"frequency_cm-1": 213, "symmetry": "A", "area_percent_of_strongest": 13, "kinetic_energy_and_motion": "O 74%, Sn 18%"}, {"frequency_cm-1": 218, "symmetry": "A", "area_percent_of_strongest": 9, "kinetic_energy_and_motion": "O 60%, Sn 29%"}, {"frequency_cm-1": 225, "symmetry": "A", "area_percent_of_strongest": 11, "kinetic_energy_and_motion": "O 75%, Sn 17%"}, {"frequency_cm-1": 243, "symmetry": "A", "area_percent_of_strongest": 17, "kinetic_energy_and_motion": "O 83%"}, {"frequency_cm-1": 253, "symmetry": "A", "area_percent_of_strongest": 22, "kinetic_energy_and_motion": "O 75%, Sn 17%"}, {"frequency_cm-1": 282, "symmetry": "A", "area_percent_of_strongest": 37, "kinetic_energy_and_motion": "O 81%"}, {"frequency_cm-1": 287, "symmetry": "A", "area_percent_of_strongest": 16, "kinetic_energy_and_motion": "O 89%"}, {"frequency_cm-1": 306, "symmetry": "A", "area_percent_of_strongest": 4, "kinetic_energy_and_motion": "O 90%"}, {"frequency_cm-1": 314, "symmetry": "A", "area_percent_of_strongest": 5, "kinetic_energy_and_motion": "O 88%"}, {"frequency_cm-1": 348, "symmetry": "A", "area_percent_of_strongest": 3, "kinetic_energy_and_motion": "O 85%"}, {"frequency_cm-1": 358, "symmetry": "A", "area_percent_of_strongest": 3, "kinetic_energy_and_motion": "O 94%"}, {"frequency_cm-1": 362, "symmetry": "A", "area_percent_of_strongest": 10, "kinetic_energy_and_motion": "O 93%"}, {"frequency_cm-1": 372, "symmetry": "A", "area_percent_of_strongest": 25, "kinetic_energy_and_motion": "O 93%"}, {"frequency_cm-1": 387, "symmetry": "A", "area_percent_of_strongest": 5, "kinetic_energy_and_motion": "O 92%"}, {"frequency_cm-1": 409, "symmetry": "A", "area_percent_of_strongest": 6, "kinetic_energy_and_motion": "O 93%"}, {"frequency_cm-1": 422, "symmetry": "A", "area_percent_of_strongest": 13, "kinetic_energy_and_motion": "O 95%"}, {"frequency_cm-1": 425, "symmetry": "A", "area_percent_of_strongest": 5, "kinetic_energy_and_motion": "O 94%"}, {"frequency_cm-1": 443, "symmetry": "A", "area_percent_of_strongest": 9, "kinetic_energy_and_motion": "O 90%"}, {"frequency_cm-1": 463, "symmetry": "A", "area_percent_of_strongest": 12, "kinetic_energy_and_motion": "O 95%"}, {"frequency_cm-1": 468, "symmetry": "A", "area_percent_of_strongest": 4, "kinetic_energy_and_motion": "O 87%"}, {"frequency_cm-1": 487, "symmetry": "A", "area_percent_of_strongest": 16, "kinetic_energy_and_motion": "O 89%"}, {"frequency_cm-1": 503, "symmetry": "A", "area_percent_of_strongest": 5, "kinetic_energy_and_motion": "O 85%"}, {"frequency_cm-1": 523, "symmetry": "A", "area_percent_of_strongest": 2, "kinetic_energy_and_motion": "O 83%, B 16%"}, {"frequency_cm-1": 542, "symmetry": "A", "area_percent_of_strongest": 1, "kinetic_energy_and_motion": "O 87%"}, {"frequency_cm-1": 558, "symmetry": "A", "area_percent_of_strongest": 2, "kinetic_energy_and_motion": "O 78%, B 21%"}, {"frequency_cm-1": 580, "symmetry": "A", "area_percent_of_strongest": 4, "kinetic_energy_and_motion": "O 86%"}, {"frequency_cm-1": 594, "symmetry": "A", "area_percent_of_strongest": 3, "kinetic_energy_and_motion": "O 86%"}, {"frequency_cm-1": 606, "symmetry": "A", "area_percent_of_strongest": "<1", "kinetic_energy_and_motion": "O 79%, B 20%"}, {"frequency_cm-1": 636, "symmetry": "A", "area_percent_of_strongest": 3, "kinetic_energy_and_motion": "O 69%, B 31%"}, {"frequency_cm-1": 655, "symmetry": "A", "area_percent_of_strongest": 3, "kinetic_energy_and_motion": "O 85%"}, {"frequency_cm-1": 670, "symmetry": "A", "area_percent_of_strongest": 12, "kinetic_energy_and_motion": "B 58%, O 42%"}, {"frequency_cm-1": 676, "symmetry": "A", "area_percent_of_strongest": 23, "kinetic_energy_and_motion": "O 84%, B 16%"}, {"frequency_cm-1": 699, "symmetry": "A", "area_percent_of_strongest": 5, "kinetic_energy_and_motion": "B 56%, O 44%"}, {"frequency_cm-1": 706, "symmetry": "A", "area_percent_of_strongest": 2, "kinetic_energy_and_motion": "O 67%, B 33%"}, {"frequency_cm-1": 711, "symmetry": "A", "area_percent_of_strongest": 2, "kinetic_energy_and_motion": "O 76%, B 24%"}, {"frequency_cm-1": 732, "symmetry": "A", "area_percent_of_strongest": 1, "kinetic_energy_and_motion": "O 83%, B 17%"}, {"frequency_cm-1": 758, "symmetry": "A", "area_percent_of_strongest": 3, "kinetic_energy_and_motion": "O 93%"}, {"frequency_cm-1": 769, "symmetry": "A", "area_percent_of_strongest": 2, "kinetic_energy_and_motion": "O 76%, B 24%"}, {"frequency_cm-1": 821, "symmetry": "A", "area_percent_of_strongest": "<1", "kinetic_energy_and_motion": "O 58%, B 42%; stretches B–O"}, {"frequency_cm-1": 848, "symmetry": "A", "area_percent_of_strongest": 5, "kinetic_energy_and_motion": "B 62%, O 38%; stretches B–O"}, {"frequency_cm-1": 870, "symmetry": "A", "area_percent_of_strongest": 2, "kinetic_energy_and_motion": "B 64%, O 36%; stretches B–O"}, {"frequency_cm-1": 889, "symmetry": "A", "area_percent_of_strongest": 4, "kinetic_energy_and_motion": "B 59%, O 41%; stretches B–O"}, {"frequency_cm-1": 899, "symmetry": "A", "area_percent_of_strongest": 3, "kinetic_energy_and_motion": "B 58%, O 42%; stretches B–O"}, {"frequency_cm-1": 908, "symmetry": "A", "area_percent_of_strongest": 1, "kinetic_energy_and_motion": "B 61%, O 39%; stretches B–O"}, {"frequency_cm-1": 923, "symmetry": "A", "area_percent_of_strongest": 3, "kinetic_energy_and_motion": "B 50%, O 50%; stretches B–O"}, {"frequency_cm-1": 934, "symmetry": "A", "area_percent_of_strongest": 2, "kinetic_energy_and_motion": "B 61%, O 39%; stretches B–O"}, {"frequency_cm-1": 955, "symmetry": "A", "area_percent_of_strongest": 1, "kinetic_energy_and_motion": "O 51%, B 49%; stretches B–O"}, {"frequency_cm-1": 980, "symmetry": "A", "area_percent_of_strongest": 6, "kinetic_energy_and_motion": "B 60%, O 40%; stretches B–O"}, {"frequency_cm-1": 1000, "symmetry": "A", "area_percent_of_strongest": 2, "kinetic_energy_and_motion": "B 74%, O 26%; stretches B–O"}, {"frequency_cm-1": 1016, "symmetry": "A", "area_percent_of_strongest": "<1", "kinetic_energy_and_motion": "B 69%, O 30%; stretches B–O"}, {"frequency_cm-1": 1059, "symmetry": "A", "area_percent_of_strongest": "<1", "kinetic_energy_and_motion": "O 55%, B 45%; stretches B–O"}, {"frequency_cm-1": 1076, "symmetry": "A", "area_percent_of_strongest": 8, "kinetic_energy_and_motion": "B 53%, O 47%; stretches B–O"}, {"frequency_cm-1": 1090, "symmetry": "A", "area_percent_of_strongest": 1, "kinetic_energy_and_motion": "B 62%, O 38%; stretches B–O"}, {"frequency_cm-1": 1271, "symmetry": "A", "area_percent_of_strongest": 1, "kinetic_energy_and_motion": "B 72%, O 28%; stretches B–O"}, {"frequency_cm-1": 1283, "symmetry": "A", "area_percent_of_strongest": "<1", "kinetic_energy_and_motion": "B 72%, O 28%; stretches B–O"}, {"frequency_cm-1": 1317, "symmetry": "A", "area_percent_of_strongest": 2, "kinetic_energy_and_motion": "B 73%, O 27%; stretches B–O"}, {"frequency_cm-1": 1345, "symmetry": "A", "area_percent_of_strongest": 2, "kinetic_energy_and_motion": "B 75%, O 25%; stretches B–O"}], "optical_modes_by_where_symmetry_allows_them": {"Raman and infrared": "78A"}, "mean_electronic_permittivity": 4.29}, "structure": {"cell": {"a": 6.851, "b": 7.158, "c": 7.808, "alpha": 76.76, "beta": 77.17, "gamma": 72.99}, "sites": [["Sn", "1a", 0, 0, 0], ["Sn", "1a", 0.003, 0.0504, 0.5154], ["Sn", "1a", 0.1807, 0.5266, 0.3263], ["Sn", "1a", 0.5665, 0.9472, 0.8605], ["Sn", "1a", 0.6698, 0.468, 0.648], ["Sn", "1a", 0.7456, 0.4684, 0.179], ["B", "1a", 0.0379, 0.6313, 0.7962], ["B", "1a", 0.1864, 0.2974, 0.6969], ["B", "1a", 0.1968, 0.3375, 1.0013], ["B", "1a", 0.4974, 0.8446, 0.3984], ["B", "1a", 0.5226, 0.1455, 0.1619], ["B", "1a", 0.533, 0.1466, 0.4837], ["O", "1a", 0.0143, 0.259, 0.0804], ["O", "1a", 0.0453, 0.1679, 0.7296], ["O", "1a", 0.0676, 0.5101, 0.6732], ["O", "1a", 0.1181, 0.5547, 0.9507], ["O", "1a", 0.3061, 0.2517, 0.8409], ["O", "1a", 0.3227, 0.2792, 0.521], ["O", "1a", 0.3335, 0.3052, 0.1322], ["O", "1a", 0.4745, 0.9525, 0.2322], ["O", "1a", 0.5006, 0.6479, 0.4407], ["O", "1a", 0.5268, 0.9387, 0.5238], ["O", "1a", 0.6173, 0.2021, 0.2935], ["O", "1a", 0.6654, 0.1646, 0.6024], ["O", "1a", 0.6719, 0.1241, 0.9962], ["O", "1a", 0.903, 0.4072, 0.4052], ["O", "1a", 0.9259, 0.8256, 0.7657]], "relaxed_in": "r²SCAN", "starting_structure": "a guess, made by putting other elements into another crystal's structure, and relaxing or resizing it with learned potentials"}, "ground_state": {"method": "r²SCAN", "program": "dft", "energy_above_hull_meV_per_atom": 31, "magnetic_order": "none"}, "notes_on_the_results": {"notes": ["The line at 118 cm⁻¹ is 77% as strong as the strongest, so the calculation's error could make them change places.", "In the vibration at 201 cm⁻¹, with the largest move of an atom taken as 0.1 Å, the first-order changes of length include −0.01 to +0.05 Å for Sn–O (2.12 to 2.44 Å long, and changing most at 2.29).", "For the three strongest lines, the sites with at least 15% of the kinetic energy are: Sn5 (19%) and O9 (18%) in the A line at 201 cm⁻¹; Sn3 (31%) and Sn4 (15%) in the A line at 118 cm⁻¹; Sn4 (31%) in the A line at 108 cm⁻¹. An element's sites are numbered in the structure's order.", "With a least direct gap of only 2.64 eV in r²SCAN, the Raman strengths are rough, and in our test a gap of 1.2 eV gave ZnO the wrong strongest line. They grow fast as a gap narrows, so any error in the gap shows in them, and a laser of 2.33 eV that is near the real gap, or above it, gives other strengths, by resonance.", "Polar modes are given at their transverse frequencies, with only the Raman area that is scattered within about 15 cm⁻¹ of those. Their longitudinal and oblique waves scatter at other frequencies, up to 1379 cm⁻¹, and are left out of the lines, the total and the shares."]}, "run_times": {"this_property": ["r²SCAN DFPT Γ-point phonons, permittivity and Born charges with their ground state (27 atoms, 48 k-points, further k-points of its own for the field's response): 7.0 min on 16 vCPUs (Intel Xeon).", "r²SCAN DFPT Raman tensors and χ⁽²⁾ with their ground state (27 atoms, 48 k-points, further k-points of its own for the field's response): 8.1 min on 16 vCPUs (Intel Xeon).", "Together these used 4.0 vCPU-hours."]}}